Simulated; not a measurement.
{"series": "Thermal ALD on CoSi₂(111) from Co(acac)3", "what_changes": "the co-reactant", "about": "These values are gathered from the members' own records, and the series may have further members that aren't given here. A pair of members is compared in the methods that have both. The methods disagree on it if two put it in opposite orders, each by more than any stated margin, and it's otherwise too close to tell if one is within that margin. Signs are counted likewise. A percentage is null where the mean size is within the margin. Agreement between methods doesn't show that they're right.", "quantities": [{"quantity": "the lowest temperature at which the film grows, limited or not, in K", "methods_and_checks": ["Our own mean-field simulations of thermal ALD on one face of the film, every 25 °C from 50 to 650 °C, with rate constants from plane-wave DFT: rev-vdW-DF2's structures and vibrations, and each functional's single points. Doses are 10 Pa of the precursor for 2 s and 100 Pa of each co-reactant for 10 s. optB88-vdW is close kin to rev-vdW-DF2, and RPBE has no dispersion, which can give a molecule a false barrier to landing. The model has only the film's own surface and buries free carbon only where a quantity says so, so it can miss the decomposition that ends a real window. It assumes that by-products never return, so that an uphill cycle can run, that a dose of Si or B limits itself, and that just one layer of a compound film can react in a cycle, and mixes freely. It also assumes that H and a co-reactant's own species don't crowd the precursor's, though in DFT's layers they do. Many windows rest on that, so a note gives rev-vdW-DF2's value with shared crowding where it differs. Each cycle has its own list of steps, whose choice can change a carbon-bearing precursor's growth hundreds of times, and decide whether there is any. A full layer can jam, since a step's products need their whole size in it, which can give a false lack of growth. Growth can be very sensitive to those sizes: making one residue 7% smaller cut one cycle's a hundredfold, and giving fragments that differ only in H their own sizes, in place of one, moved some onsets by over 200 K, in several functionals alike. Growth counts as the film's where it's near its composition, the precursor doesn't go on depositing with its residues, and no one foreign solid stays favoured, with over one atom a nm² of its foreign elements on the face, through all the doses (in unlimited growth, the precursor's) of the last cycle, or of most of the last ones where they swing. One usually is after some dose, so a real film may be impure. Growth doesn't count as self-limited where a longer dose of the precursor, or of a co-reactant with Al or Zn, was found to raise the deposit steeply, to several layers. All four functionals put every checked deposition from a halide, a carbonyl or RuO4 too far uphill, by about half of its enthalpy's mean size, so a lack of growth, or etching, may be false even where they agree. This model missed our pass mark against published processes (70% of each outcome right, and temperatures within 50 K, better than guessing their median and 75% in order). So did an earlier version, whose cases guided its changes. It ran at its own doses, on flat faces, and is fitted to no case, but wasn't built blind to any. Growth counted, self-limited or not, at any temperature that the paper tried, unless one foreign solid stayed favoured. The figures are rev-vdW-DF2's. Its new cases are too few for a pass. Of 6 processes that grew the metal, it grew it in 3, but all of those are just old cases with one more dose. In 6 that grew an oxide or a nitride, it grew no metal, but nothing else either. For 7 precursors, its temperatures of decomposition were a mean 219 K from the published ones (42% of the absolute temperature; +162 K with its sign), or 120 K (23%; +40 K) if their carbon can become graphite, against 85 K for guessing their median. Many of the published ones are only upper bounds, and one is disputed. On the old cases, which are no test of the changes, it grew the metal in 19 of the 24 that did (RPBE in 4, and rev-vdW-DF2 in 2 if every adsorbate crowds every other), and wrongly in 3 of the 11 that didn't. It was off by 78 K (16%; +58 K) in 18 lowest reported temperatures of growth, against 47 K for guessing, and by 267 K (50%; +255 K) in 8 of decomposition, or 126 K (24%; +37 K) with graphite, against 86 K. Temperatures outside 50 to 650 °C count as those ends, and without graphite 9 of the 15 precursors didn't decompose below 650 °C. Most of the processes that grew the metal burn the ligands of Ru, Rh or Ir, and none confirms the model's growth from a chloride, or of a silicide or an aluminide. The model also missed our pass mark on published processes for Co, Cu, Ni, Pt, W and four nitrides, with no silicide or aluminide among them. They were listed beforehand, but the model was then changed after runs on closely related cycles, and a few weren't calculated. In rev-vdW-DF2 it grew the metal in 13 of 15 that did (7 if every adsorbate crowds every other, and 4 in RPBE), though two of those were only a Cu precursor's own decomposition. The count stayed at 13 until more of nitrogen's steps were added, which made it 14, but that came after these results had been seen, so the gain is no test. It grew the metal in just 2 of 12 more that had been set aside as poorer tests. It grew a conducting nitride in 2 of 10 that did, and only from 450 °C. Of 28 that gave an oxide, another nitride or nothing, it wrongly grew the conductor in 11 (4 with that crowding), and nothing in 14. With O₂ or O₃ as the only co-reactant, all 12 processes of Co, Cu, Ni and W really gave oxides, but it gave the metal in 7. It was off by a mean 122 K (23% of the absolute temperature; +89 K with its sign) in 11 lowest reported temperatures of growth, most of all on the nitrides, against 79 K for guessing their median. In 11 temperatures of decomposition, many only bounds and none on Cu or Ni, it was off by 264 K (51%; +264 K), or 135 K (26%; +84 K) with graphite, against 66 K. Those figures count as 650 °C the 2 that didn't grow below that, and the 7 that didn't decompose (1 with graphite)."], "members": [{"member": "Si2Cl6 and then H2", "note": "None up to 923 K in rev-vdW-DF2, r²SCAN+rVV10, optB88-vdW and RPBE. Any metal from the precursor by itself grows at this compound face's rates, though it would soon cover the face, so such growth may be false. The precursor's carbon has no sink in the model's main runs, so any that stays shuts the face, and limits the growth by assumption. A lack of deposition by the precursor alone, or a window's upper end, is therefore no sign that it's stable. In the other limit, if its carbon can also become graphite with no barrier, which may be too easy, the precursor alone still stops up to 650 °C in rev-vdW-DF2. Other residues, or fragments that don't reach bare C, can still shut the face, so that is no sign of stability either."}, {"member": "Si2H6", "note": "None up to 923 K in rev-vdW-DF2, r²SCAN+rVV10 and RPBE. The cycles already deposit from 798 K in optB88-vdW (solid SiO2), and only the favouring of that solid keeps this from counting. How much of it would form wasn't calculated. Any metal from the precursor by itself grows at this compound face's rates, though it would soon cover the face, so such growth may be false. The precursor's carbon has no sink in the model's main runs, so any that stays shuts the face, and limits the growth by assumption. A lack of deposition by the precursor alone, or a window's upper end, is therefore no sign that it's stable. In the other limit, if its carbon can also become graphite with no barrier, which may be too easy, the precursor alone still stops up to 650 °C in rev-vdW-DF2. Other residues, or fragments that don't reach bare C, can still shut the face, so that is no sign of stability either.", "optB88-vdW": 923.0}, {"member": "Si3H8", "note": "None up to 923 K in rev-vdW-DF2, r²SCAN+rVV10 and RPBE. The cycles already deposit from 798 K in optB88-vdW (solid SiO2), and only the favouring of that solid keeps this from counting. How much of it would form wasn't calculated. Any metal from the precursor by itself grows at this compound face's rates, though it would soon cover the face, so such growth may be false. The precursor's carbon has no sink in the model's main runs, so any that stays shuts the face, and limits the growth by assumption. A lack of deposition by the precursor alone, or a window's upper end, is therefore no sign that it's stable. In the other limit, if its carbon can also become graphite with no barrier, which may be too easy, the precursor alone still stops up to 650 °C in rev-vdW-DF2. Other residues, or fragments that don't reach bare C, can still shut the face, so that is no sign of stability either.", "optB88-vdW": 923.0}, {"member": "SiCl4 and then H2", "note": "None up to 923 K in rev-vdW-DF2, r²SCAN+rVV10, optB88-vdW and RPBE. Any metal from the precursor by itself grows at this compound face's rates, though it would soon cover the face, so such growth may be false. The precursor's carbon has no sink in the model's main runs, so any that stays shuts the face, and limits the growth by assumption. A lack of deposition by the precursor alone, or a window's upper end, is therefore no sign that it's stable. In the other limit, if its carbon can also become graphite with no barrier, which may be too easy, the precursor alone still stops up to 650 °C in rev-vdW-DF2. Other residues, or fragments that don't reach bare C, can still shut the face, so that is no sign of stability either."}, {"member": "SiH2Cl2", "note": "None up to 923 K in rev-vdW-DF2 and RPBE. The cycles already deposit from 798 K in r²SCAN+rVV10 (solid C) and 798 K in optB88-vdW (solid SiO2), and only the favouring of that solid keeps this from counting. How much of it would form wasn't calculated. Any metal from the precursor by itself grows at this compound face's rates, though it would soon cover the face, so such growth may be false. The precursor's carbon has no sink in the model's main runs, so any that stays shuts the face, and limits the growth by assumption. A lack of deposition by the precursor alone, or a window's upper end, is therefore no sign that it's stable. In the other limit, if its carbon can also become graphite with no barrier, which may be too easy, the precursor alone still stops up to 650 °C in rev-vdW-DF2. Other residues, or fragments that don't reach bare C, can still shut the face, so that is no sign of stability either. Near or below the simulated amounts of O*, DFT's layers rebuild the face or react, so their saturation is unsure, and a real face may go on reacting.", "r²SCAN+rVV10": 848.0, "optB88-vdW": 923.0}, {"member": "SiH2I2", "note": "None up to 923 K in rev-vdW-DF2, r²SCAN+rVV10 and RPBE. The cycles already deposit from 798 K in optB88-vdW (solid SiO2), and only the favouring of that solid keeps this from counting. How much of it would form wasn't calculated. Any metal from the precursor by itself grows at this compound face's rates, though it would soon cover the face, so such growth may be false. The precursor's carbon has no sink in the model's main runs, so any that stays shuts the face, and limits the growth by assumption. A lack of deposition by the precursor alone, or a window's upper end, is therefore no sign that it's stable. In the other limit, if its carbon can also become graphite with no barrier, which may be too easy, the precursor alone still stops up to 650 °C in rev-vdW-DF2. Other residues, or fragments that don't reach bare C, can still shut the face, so that is no sign of stability either.", "optB88-vdW": 923.0}, {"member": "SiH3CH3", "note": "None up to 923 K in rev-vdW-DF2, r²SCAN+rVV10 and RPBE. The cycles already deposit from 798 K in optB88-vdW (solid SiO2), and only the favouring of that solid keeps this from counting. How much of it would form wasn't calculated. Any metal from the precursor by itself grows at this compound face's rates, though it would soon cover the face, so such growth may be false. The precursor's carbon has no sink in the model's main runs, so any that stays shuts the face, and limits the growth by assumption. A lack of deposition by the precursor alone, or a window's upper end, is therefore no sign that it's stable. In the other limit, if its carbon can also become graphite with no barrier, which may be too easy, the precursor alone still stops up to 650 °C in rev-vdW-DF2. Other residues, or fragments that don't reach bare C, can still shut the face, so that is no sign of stability either.", "optB88-vdW": 923.0}, {"member": "SiH3Cl", "note": "None up to 923 K in rev-vdW-DF2, r²SCAN+rVV10 and RPBE. The cycles already deposit from 798 K in optB88-vdW (solid SiO2), and only the favouring of that solid keeps this from counting. How much of it would form wasn't calculated. Any metal from the precursor by itself grows at this compound face's rates, though it would soon cover the face, so such growth may be false. The precursor's carbon has no sink in the model's main runs, so any that stays shuts the face, and limits the growth by assumption. A lack of deposition by the precursor alone, or a window's upper end, is therefore no sign that it's stable. In the other limit, if its carbon can also become graphite with no barrier, which may be too easy, the precursor alone still stops up to 650 °C in rev-vdW-DF2. Other residues, or fragments that don't reach bare C, can still shut the face, so that is no sign of stability either.", "optB88-vdW": 923.0}, {"member": "SiH3N(CH3)2", "note": "None up to 923 K in rev-vdW-DF2, r²SCAN+rVV10 and RPBE. The cycles already deposit from 798 K in optB88-vdW (solid SiO2), and only the favouring of that solid keeps this from counting. How much of it would form wasn't calculated. Any metal from the precursor by itself grows at this compound face's rates, though it would soon cover the face, so such growth may be false. The precursor's carbon has no sink in the model's main runs, so any that stays shuts the face, and limits the growth by assumption. A lack of deposition by the precursor alone, or a window's upper end, is therefore no sign that it's stable. In the other limit, if its carbon can also become graphite with no barrier, which may be too easy, the precursor alone still stops up to 650 °C in rev-vdW-DF2. Other residues, or fragments that don't reach bare C, can still shut the face, so that is no sign of stability either.", "optB88-vdW": 923.0}, {"member": "SiH4", "note": "None up to 923 K in rev-vdW-DF2, r²SCAN+rVV10 and RPBE. The cycles already deposit from 798 K in optB88-vdW (solid SiO2), and only the favouring of that solid keeps this from counting. How much of it would form wasn't calculated. Any metal from the precursor by itself grows at this compound face's rates, though it would soon cover the face, so such growth may be false. The precursor's carbon has no sink in the model's main runs, so any that stays shuts the face, and limits the growth by assumption. A lack of deposition by the precursor alone, or a window's upper end, is therefore no sign that it's stable. In the other limit, if its carbon can also become graphite with no barrier, which may be too easy, the precursor alone still stops up to 650 °C in rev-vdW-DF2. Other residues, or fragments that don't reach bare C, can still shut the face, so that is no sign of stability either.", "optB88-vdW": 923.0}, {"member": "SiH4 and then H2", "note": "None up to 923 K in rev-vdW-DF2 and RPBE. The cycles already deposit from 598 K in r²SCAN+rVV10 (solid SiO2) and 748 K in optB88-vdW (solid SiO2), and only the favouring of that solid keeps this from counting. How much of it would form wasn't calculated. Any metal from the precursor by itself grows at this compound face's rates, though it would soon cover the face, so such growth may be false. The precursor's carbon has no sink in the model's main runs, so any that stays shuts the face, and limits the growth by assumption. A lack of deposition by the precursor alone, or a window's upper end, is therefore no sign that it's stable. In the other limit, if its carbon can also become graphite with no barrier, which may be too easy, the precursor alone still stops up to 650 °C in rev-vdW-DF2. Other residues, or fragments that don't reach bare C, can still shut the face, so that is no sign of stability either.", "r²SCAN+rVV10": 698.0, "optB88-vdW": 923.0}, {"member": "SiHCl3 and then H2", "note": "None up to 923 K in rev-vdW-DF2, optB88-vdW and RPBE. The cycles already deposit from 623 K in r²SCAN+rVV10 (solid SiO2), and only the favouring of that solid keeps this from counting. How much of it would form wasn't calculated. Any metal from the precursor by itself grows at this compound face's rates, though it would soon cover the face, so such growth may be false. The precursor's carbon has no sink in the model's main runs, so any that stays shuts the face, and limits the growth by assumption. A lack of deposition by the precursor alone, or a window's upper end, is therefore no sign that it's stable. In the other limit, if its carbon can also become graphite with no barrier, which may be too easy, the precursor alone still stops up to 650 °C in rev-vdW-DF2. Other residues, or fragments that don't reach bare C, can still shut the face, so that is no sign of stability either. ", "r²SCAN+rVV10": 698.0}], "agreement": {"margin": 25.0, "r²SCAN+rVV10 against optB88-vdW": {"on_each_member's_sign": {"agree": 2, "disagree": 0}, "on_each_pair's_order": {"agree": 0, "disagree": 0, "too_close_to_tell": 1}, "mean_difference": -150.0, "mean_absolute_difference_as_percent_of_the_mean_size": 16.3, "mean_absolute_difference_in_changes_between_members_as_percent_of_their_mean_size": null}}}, {"quantity": "the width of the film's window of self-limited growth up to 400 °C, in K (25 for each temperature in it)", "methods_and_checks": ["Our own mean-field simulations of thermal ALD on one face of the film, every 25 °C from 50 to 650 °C, with rate constants from plane-wave DFT: rev-vdW-DF2's structures and vibrations, and each functional's single points. Doses are 10 Pa of the precursor for 2 s and 100 Pa of each co-reactant for 10 s. optB88-vdW is close kin to rev-vdW-DF2, and RPBE has no dispersion, which can give a molecule a false barrier to landing. The model has only the film's own surface and buries free carbon only where a quantity says so, so it can miss the decomposition that ends a real window. It assumes that by-products never return, so that an uphill cycle can run, that a dose of Si or B limits itself, and that just one layer of a compound film can react in a cycle, and mixes freely. It also assumes that H and a co-reactant's own species don't crowd the precursor's, though in DFT's layers they do. Many windows rest on that, so a note gives rev-vdW-DF2's value with shared crowding where it differs. Each cycle has its own list of steps, whose choice can change a carbon-bearing precursor's growth hundreds of times, and decide whether there is any. A full layer can jam, since a step's products need their whole size in it, which can give a false lack of growth. Growth can be very sensitive to those sizes: making one residue 7% smaller cut one cycle's a hundredfold, and giving fragments that differ only in H their own sizes, in place of one, moved some onsets by over 200 K, in several functionals alike. Growth counts as the film's where it's near its composition, the precursor doesn't go on depositing with its residues, and no one foreign solid stays favoured, with over one atom a nm² of its foreign elements on the face, through all the doses (in unlimited growth, the precursor's) of the last cycle, or of most of the last ones where they swing. One usually is after some dose, so a real film may be impure. Growth doesn't count as self-limited where a longer dose of the precursor, or of a co-reactant with Al or Zn, was found to raise the deposit steeply, to several layers. All four functionals put every checked deposition from a halide, a carbonyl or RuO4 too far uphill, by about half of its enthalpy's mean size, so a lack of growth, or etching, may be false even where they agree. This model missed our pass mark against published processes (70% of each outcome right, and temperatures within 50 K, better than guessing their median and 75% in order). So did an earlier version, whose cases guided its changes. It ran at its own doses, on flat faces, and is fitted to no case, but wasn't built blind to any. Growth counted, self-limited or not, at any temperature that the paper tried, unless one foreign solid stayed favoured. The figures are rev-vdW-DF2's. Its new cases are too few for a pass. Of 6 processes that grew the metal, it grew it in 3, but all of those are just old cases with one more dose. In 6 that grew an oxide or a nitride, it grew no metal, but nothing else either. For 7 precursors, its temperatures of decomposition were a mean 219 K from the published ones (42% of the absolute temperature; +162 K with its sign), or 120 K (23%; +40 K) if their carbon can become graphite, against 85 K for guessing their median. Many of the published ones are only upper bounds, and one is disputed. On the old cases, which are no test of the changes, it grew the metal in 19 of the 24 that did (RPBE in 4, and rev-vdW-DF2 in 2 if every adsorbate crowds every other), and wrongly in 3 of the 11 that didn't. It was off by 78 K (16%; +58 K) in 18 lowest reported temperatures of growth, against 47 K for guessing, and by 267 K (50%; +255 K) in 8 of decomposition, or 126 K (24%; +37 K) with graphite, against 86 K. Temperatures outside 50 to 650 °C count as those ends, and without graphite 9 of the 15 precursors didn't decompose below 650 °C. Most of the processes that grew the metal burn the ligands of Ru, Rh or Ir, and none confirms the model's growth from a chloride, or of a silicide or an aluminide. The model also missed our pass mark on published processes for Co, Cu, Ni, Pt, W and four nitrides, with no silicide or aluminide among them. They were listed beforehand, but the model was then changed after runs on closely related cycles, and a few weren't calculated. In rev-vdW-DF2 it grew the metal in 13 of 15 that did (7 if every adsorbate crowds every other, and 4 in RPBE), though two of those were only a Cu precursor's own decomposition. The count stayed at 13 until more of nitrogen's steps were added, which made it 14, but that came after these results had been seen, so the gain is no test. It grew the metal in just 2 of 12 more that had been set aside as poorer tests. It grew a conducting nitride in 2 of 10 that did, and only from 450 °C. Of 28 that gave an oxide, another nitride or nothing, it wrongly grew the conductor in 11 (4 with that crowding), and nothing in 14. With O₂ or O₃ as the only co-reactant, all 12 processes of Co, Cu, Ni and W really gave oxides, but it gave the metal in 7. It was off by a mean 122 K (23% of the absolute temperature; +89 K with its sign) in 11 lowest reported temperatures of growth, most of all on the nitrides, against 79 K for guessing their median. In 11 temperatures of decomposition, many only bounds and none on Cu or Ni, it was off by 264 K (51%; +264 K), or 135 K (26%; +84 K) with graphite, against 66 K. Those figures count as 650 °C the 2 that didn't grow below that, and the 7 that didn't decompose (1 with graphite)."], "members": [{"member": "Si2Cl6 and then H2", "note": "Any metal from the precursor by itself grows at this compound face's rates, though it would soon cover the face, so such growth may be false. The precursor's carbon has no sink in the model's main runs, so any that stays shuts the face, and limits the growth by assumption. A lack of deposition by the precursor alone, or a window's upper end, is therefore no sign that it's stable. In the other limit, if its carbon can also become graphite with no barrier, which may be too easy, the precursor alone still stops up to 650 °C in rev-vdW-DF2. Other residues, or fragments that don't reach bare C, can still shut the face, so that is no sign of stability either.", "rev-vdW-DF2": 0.0, "r²SCAN+rVV10": 0.0, "optB88-vdW": 0.0, "RPBE": 0.0}, {"member": "Si2H6", "note": "Any metal from the precursor by itself grows at this compound face's rates, though it would soon cover the face, so such growth may be false. The precursor's carbon has no sink in the model's main runs, so any that stays shuts the face, and limits the growth by assumption. A lack of deposition by the precursor alone, or a window's upper end, is therefore no sign that it's stable. In the other limit, if its carbon can also become graphite with no barrier, which may be too easy, the precursor alone still stops up to 650 °C in rev-vdW-DF2. Other residues, or fragments that don't reach bare C, can still shut the face, so that is no sign of stability either.", "rev-vdW-DF2": 0.0, "r²SCAN+rVV10": 0.0, "optB88-vdW": 0.0, "RPBE": 0.0}, {"member": "Si3H8", "note": "Any metal from the precursor by itself grows at this compound face's rates, though it would soon cover the face, so such growth may be false. The precursor's carbon has no sink in the model's main runs, so any that stays shuts the face, and limits the growth by assumption. A lack of deposition by the precursor alone, or a window's upper end, is therefore no sign that it's stable. In the other limit, if its carbon can also become graphite with no barrier, which may be too easy, the precursor alone still stops up to 650 °C in rev-vdW-DF2. Other residues, or fragments that don't reach bare C, can still shut the face, so that is no sign of stability either.", "rev-vdW-DF2": 0.0, "r²SCAN+rVV10": 0.0, "optB88-vdW": 0.0, "RPBE": 0.0}, {"member": "SiCl4 and then H2", "note": "Any metal from the precursor by itself grows at this compound face's rates, though it would soon cover the face, so such growth may be false. The precursor's carbon has no sink in the model's main runs, so any that stays shuts the face, and limits the growth by assumption. A lack of deposition by the precursor alone, or a window's upper end, is therefore no sign that it's stable. In the other limit, if its carbon can also become graphite with no barrier, which may be too easy, the precursor alone still stops up to 650 °C in rev-vdW-DF2. Other residues, or fragments that don't reach bare C, can still shut the face, so that is no sign of stability either.", "rev-vdW-DF2": 0.0, "r²SCAN+rVV10": 0.0, "optB88-vdW": 0.0, "RPBE": 0.0}, {"member": "SiH2Cl2", "note": "Any metal from the precursor by itself grows at this compound face's rates, though it would soon cover the face, so such growth may be false. The precursor's carbon has no sink in the model's main runs, so any that stays shuts the face, and limits the growth by assumption. A lack of deposition by the precursor alone, or a window's upper end, is therefore no sign that it's stable. In the other limit, if its carbon can also become graphite with no barrier, which may be too easy, the precursor alone still stops up to 650 °C in rev-vdW-DF2. Other residues, or fragments that don't reach bare C, can still shut the face, so that is no sign of stability either. Near or below the simulated amounts of O*, DFT's layers rebuild the face or react, so their saturation is unsure, and a real face may go on reacting.", "rev-vdW-DF2": 0.0, "r²SCAN+rVV10": 0.0, "optB88-vdW": 0.0, "RPBE": 0.0}, {"member": "SiH2I2", "note": "Any metal from the precursor by itself grows at this compound face's rates, though it would soon cover the face, so such growth may be false. The precursor's carbon has no sink in the model's main runs, so any that stays shuts the face, and limits the growth by assumption. A lack of deposition by the precursor alone, or a window's upper end, is therefore no sign that it's stable. In the other limit, if its carbon can also become graphite with no barrier, which may be too easy, the precursor alone still stops up to 650 °C in rev-vdW-DF2. Other residues, or fragments that don't reach bare C, can still shut the face, so that is no sign of stability either.", "rev-vdW-DF2": 0.0, "r²SCAN+rVV10": 0.0, "optB88-vdW": 0.0, "RPBE": 0.0}, {"member": "SiH3CH3", "note": "Any metal from the precursor by itself grows at this compound face's rates, though it would soon cover the face, so such growth may be false. The precursor's carbon has no sink in the model's main runs, so any that stays shuts the face, and limits the growth by assumption. A lack of deposition by the precursor alone, or a window's upper end, is therefore no sign that it's stable. In the other limit, if its carbon can also become graphite with no barrier, which may be too easy, the precursor alone still stops up to 650 °C in rev-vdW-DF2. Other residues, or fragments that don't reach bare C, can still shut the face, so that is no sign of stability either.", "rev-vdW-DF2": 0.0, "r²SCAN+rVV10": 0.0, "optB88-vdW": 0.0, "RPBE": 0.0}, {"member": "SiH3Cl", "note": "Any metal from the precursor by itself grows at this compound face's rates, though it would soon cover the face, so such growth may be false. The precursor's carbon has no sink in the model's main runs, so any that stays shuts the face, and limits the growth by assumption. A lack of deposition by the precursor alone, or a window's upper end, is therefore no sign that it's stable. In the other limit, if its carbon can also become graphite with no barrier, which may be too easy, the precursor alone still stops up to 650 °C in rev-vdW-DF2. Other residues, or fragments that don't reach bare C, can still shut the face, so that is no sign of stability either.", "rev-vdW-DF2": 0.0, "r²SCAN+rVV10": 0.0, "optB88-vdW": 0.0, "RPBE": 0.0}, {"member": "SiH3N(CH3)2", "note": "Any metal from the precursor by itself grows at this compound face's rates, though it would soon cover the face, so such growth may be false. The precursor's carbon has no sink in the model's main runs, so any that stays shuts the face, and limits the growth by assumption. A lack of deposition by the precursor alone, or a window's upper end, is therefore no sign that it's stable. In the other limit, if its carbon can also become graphite with no barrier, which may be too easy, the precursor alone still stops up to 650 °C in rev-vdW-DF2. Other residues, or fragments that don't reach bare C, can still shut the face, so that is no sign of stability either.", "rev-vdW-DF2": 0.0, "r²SCAN+rVV10": 0.0, "optB88-vdW": 0.0, "RPBE": 0.0}, {"member": "SiH4", "note": "Any metal from the precursor by itself grows at this compound face's rates, though it would soon cover the face, so such growth may be false. The precursor's carbon has no sink in the model's main runs, so any that stays shuts the face, and limits the growth by assumption. A lack of deposition by the precursor alone, or a window's upper end, is therefore no sign that it's stable. In the other limit, if its carbon can also become graphite with no barrier, which may be too easy, the precursor alone still stops up to 650 °C in rev-vdW-DF2. Other residues, or fragments that don't reach bare C, can still shut the face, so that is no sign of stability either.", "rev-vdW-DF2": 0.0, "r²SCAN+rVV10": 0.0, "optB88-vdW": 0.0, "RPBE": 0.0}, {"member": "SiH4 and then H2", "note": "Any metal from the precursor by itself grows at this compound face's rates, though it would soon cover the face, so such growth may be false. The precursor's carbon has no sink in the model's main runs, so any that stays shuts the face, and limits the growth by assumption. A lack of deposition by the precursor alone, or a window's upper end, is therefore no sign that it's stable. In the other limit, if its carbon can also become graphite with no barrier, which may be too easy, the precursor alone still stops up to 650 °C in rev-vdW-DF2. Other residues, or fragments that don't reach bare C, can still shut the face, so that is no sign of stability either.", "rev-vdW-DF2": 0.0, "r²SCAN+rVV10": 0.0, "optB88-vdW": 0.0, "RPBE": 0.0}, {"member": "SiHCl3 and then H2", "note": "Any metal from the precursor by itself grows at this compound face's rates, though it would soon cover the face, so such growth may be false. The precursor's carbon has no sink in the model's main runs, so any that stays shuts the face, and limits the growth by assumption. A lack of deposition by the precursor alone, or a window's upper end, is therefore no sign that it's stable. In the other limit, if its carbon can also become graphite with no barrier, which may be too easy, the precursor alone still stops up to 650 °C in rev-vdW-DF2. Other residues, or fragments that don't reach bare C, can still shut the face, so that is no sign of stability either. ", "rev-vdW-DF2": 0.0, "r²SCAN+rVV10": 0.0, "optB88-vdW": 0.0, "RPBE": 0.0}], "agreement": {"margin": 25.0, "all methods but RPBE": {"on_each_member's_sign": {"agree": 0, "disagree": 0, "too_close_to_tell": 12}, "on_each_pair's_order": {"agree": 0, "disagree": 0, "too_close_to_tell": 66}}, "all methods": {"on_each_member's_sign": {"agree": 0, "disagree": 0, "too_close_to_tell": 12}, "on_each_pair's_order": {"agree": 0, "disagree": 0, "too_close_to_tell": 66}}, "r²SCAN+rVV10 against rev-vdW-DF2": {"on_each_member's_sign": {"agree": 0, "disagree": 0, "too_close_to_tell": 12}, "on_each_pair's_order": {"agree": 0, "disagree": 0, "too_close_to_tell": 66}, "mean_difference": 0.0, "mean_absolute_difference_as_percent_of_the_mean_size": null, "mean_absolute_difference_in_changes_between_members_as_percent_of_their_mean_size": null}, "optB88-vdW against rev-vdW-DF2": {"on_each_member's_sign": {"agree": 0, "disagree": 0, "too_close_to_tell": 12}, "on_each_pair's_order": {"agree": 0, "disagree": 0, "too_close_to_tell": 66}, "mean_difference": 0.0, "mean_absolute_difference_as_percent_of_the_mean_size": null, "mean_absolute_difference_in_changes_between_members_as_percent_of_their_mean_size": null}, "RPBE against rev-vdW-DF2": {"on_each_member's_sign": {"agree": 0, "disagree": 0, "too_close_to_tell": 12}, "on_each_pair's_order": {"agree": 0, "disagree": 0, "too_close_to_tell": 66}, "mean_difference": 0.0, "mean_absolute_difference_as_percent_of_the_mean_size": null, "mean_absolute_difference_in_changes_between_members_as_percent_of_their_mean_size": null}}}]}